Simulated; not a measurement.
{"reaction": "GeCl4 + AlH3 → GeHCl3 + AlH2Cl", "what": "Exchange of ligands in the gas: Cl on Ge changes places with H on the Al of AlH3.", "about": "One reaction of two uncharged molecules in the gas. The first is a precursor for atomic layer or chemical vapour deposition, a fragment of one or the product of its earlier exchanges, and the other a co-reactant, etchant, by-product or radical that it may meet. Such reactions run where doses overlap, and are only analogues of those on a surface. The reaction was listed by rule, so the same pair may react faster in another way, and its molecules may never have been made. Each is taken as a monomer, though some, such as BH3 and many of Al's, dimerise. Formulas show which atoms are joined, and no multiple bonds.", "method": {"program": "PySCF 2.15.1, in Gaussian basis sets with density fitting. Elements beyond Kr have scalar-relativistic core potentials, and lighter ones no relativity.", "search": "The learned potential OrbMol-v2 searched each molecule's shapes, conformers and spins. It sought the path from random guesses with the bonds half made, and by drawing the free molecules together, and followed each saddle down on both sides. Isomers of one complex are taken to interconvert freely.", "structures": "The lowest few forms of each molecule and the lowest path's saddles were relaxed in ωB97X-D3(BJ), in def2-TZVP with def2-SVP on C and H. So were that path's intermediates, and the reactants' complex and the deepest one where the potential binds them by over 34 kJ/mol, in one whole spin. That functional also gave the harmonic vibrations (by finite differences), the dipoles, the Mayer bond orders and the Hirshfeld charges, whose free atoms are spherical, spin-restricted Hartree–Fock ones.", "energies": "Single points on those structures in def2-TZVPD, with no counterpoise correction. ωB97M-V is the main method, and each molecule has the spin that is lowest in it. Open shells are unrestricted, and so is a singlet saddle, pair's complex or molecule with a partly filled d shell, where ωB97X-D3(BJ) finds that lower. Those states were tested for stability only in that functional, from which the others start. The d⁰ molecules of Cr, Ru and Os were tested too, unless a doubt says otherwise, but are taken as open shells only where all four functionals prefer that by 8 kJ/mol or more, since exact exchange favours it. Other singlet molecules are restricted and untested. r²SCAN has no exact exchange, and usually puts barriers too low. Spin–orbit coupling is left out, but for the levels of free O, OH and halogen atoms, which are from separate first-order PBE0 runs in our DFT code.", "CCSD(T)": "On restricted Hartree–Fock orbitals with a frozen core, in def2-TZVPP, plus MP2's change on going to def2-QZVPP. It isn't extrapolated to a complete basis. Transition metals' outer s and p shells, and the d shells of Ga to Br and In to I, are correlated in these valence bases with no counterpoise correction, which overbinds their saddles and complexes (by up to 26 kJ/mol, or 39%, in a few tests in MP2).", "thermal_terms": "Ideal gases at 1 bar, of rigid rotors with unscaled harmonic vibrations, each in one conformer. The entropy of modes under about 100 cm⁻¹ is damped by Grimme's formula. All the methods share these terms.", "rates": "Transition-state theory from the free reactants over each saddle, with Eckart's tunnelling. That is in series with their meeting, as hard spheres 5 Å across, and with the products' parting, by detailed balance with such a meeting (or for a single product, with its falling apart at kT/h). They're forward rates, in the limit of high pressure, with any complex in a steady state. An error of 10 kJ/mol changes one eightfold at 300 °C. The shared entropies' error can be tenfold too, and isn't in the spread."}, "known_errors": ["Against measurements on small molecules, ωB97M-V missed three of our five marks. Its reaction enthalpies are off by 7 kJ/mol on average (8%) in 27 cases with no transition metal, which passed, and by 20 (24%) in 14 with one, which missed. Its 16 rates of abstraction are off threefold on average, which passed. Its 12 other rates are off twentyfold, and their changes between like cases by 106%, which missed. The worst are its only two of transition metals: Ti(NMe2)4 with NH3 is ten million times too slow, for no known reason, and Fe(CO)4 with H2, which changes spin, 20,000 times too fast. Its 20 activation energies are off by 7 kJ/mol (42%), which missed. In that order CCSD(T), which lacks that Ti case, is off by 6%, 16%, elevenfold, eightfold and 21%. Four more cases have no calculated rate. Nearly all the rates are of silanes and germanes, and none is of Mo, W, Ru, Rh or Ir, nor of an exchange between centres, a silylation, an addition to an oxo or a transfer of O.", "In 47 random cases with a rate, most of them small, a separate search from other random starts gave one over ten times higher in 1 (2%), by 300,000 times, and over ten times lower in 2.", "DFT refines only the potential's lowest saddle for a stage, unless that fails. "], "molecules": {"GeCl4": {"spin": "singlet", "reacting_bonds": ["Ge–Cl 2.11 Å, order 1.12"], "charges_e": ["Ge +0.42"], "dipole_D": 0.0, "symmetry_number": 12}, "AlH3": {"spin": "singlet", "reacting_bonds": ["Al–H 1.59 Å, order 0.95"], "charges_e": ["Al +0.49"], "dipole_D": 0.0, "symmetry_number": 6}, "GeHCl3": {"spin": "singlet", "reacting_bonds": ["Ge–H 1.52 Å, order 0.91"], "charges_e": ["Ge +0.41"], "dipole_D": 1.5, "symmetry_number": 3}, "AlH2Cl": {"spin": "singlet", "reacting_bonds": ["Al–Cl 2.10 Å, order 1.18"], "charges_e": ["Al +0.52"], "dipole_D": 1.3, "symmetry_number": 2}}, "reaction_enthalpy_at_298_K_kJ_mol": {"ωB97M-V": -104.2, "PW6B95-D3(BJ)": -104.6, "PBE0-D3(BJ)": -103.6, "r²SCAN-D4": -106.6, "CCSD(T)": -106.0, "range": "3.0 kJ/mol, 3% of their mean size", "signs": "agree"}, "of_which_zero_point_kJ_mol": 7.1, "reaction_entropy_at_298_K_J_mol_K": 27.2, "ωB97M-V_reaction_free_energy_at_1_bar_kJ_mol": {"100 °C": -114.4, "200 °C": -117.2, "300 °C": -119.9, "400 °C": -122.7}, "paths": [{"whole_spin": "singlet", "tries": 192, "path": "The lowest found. A lower one may exist.", "stages": [{"saddle_between": "the reactants' complex and an intermediate with both the old and the new bonds, by descents in DFT", "imaginary_mode_cm-1": "137i", "enthalpy_over_the_free_reactants_at_298_K_kJ_mol": {"ωB97M-V": -9.6, "PW6B95-D3(BJ)": -15.7, "PBE0-D3(BJ)": -17.5, "r²SCAN-D4": -16.2, "CCSD(T)": -5.8, "range": "11.7 kJ/mol, 90% of their mean size", "signs": "agree"}, "of_which_zero_point_kJ_mol": 8.9, "entropy_at_298_K_J_mol_K": -138.8, "parting": ["Ge–Cl 2.20 Å, order 0.82", "Al–H 1.61 Å, order 0.72"], "forming": ["Ge–H 2.21 Å, order 0.22", "Al–Cl 2.44 Å, order 0.43"], "charge_on_the_first_reactants_atoms_e": 0.15, "structure_Å": "Cl 0.00 0.00 0.00; Ge 1.62 0.86 -1.09; Cl 2.80 -0.80 -1.60; Cl 2.45 2.10 0.52; Cl 0.65 1.96 -2.61; Al 4.12 2.81 -1.11; H 3.33 1.82 -2.10; H 5.46 2.24 -0.50; H 3.80 4.35 -1.28"}], "lowest_complexes_found": [{"what": "the products' complex", "enthalpy_over_the_free_reactants_at_298_K_kJ_mol": {"ωB97M-V": -138.8, "PW6B95-D3(BJ)": -141.4, "PBE0-D3(BJ)": -139.7, "r²SCAN-D4": -140.9, "range": "2.6 kJ/mol, 2% of their mean size", "signs": "agree"}, "entropy_at_298_K_J_mol_K": -119.5, "parting": ["Ge–Cl 3.35 Å, order 0.09", "Al–H 4.03 Å, order 0.00"], "forming": ["Ge–H 1.51 Å, order 0.91", "Al–Cl 2.14 Å, order 1.01"], "other_bonds_between_the_two": ["Cl–Al 2.51 Å, order 0.37"], "charge_on_the_first_reactants_atoms_e": 0.0}]}], "rates": {"°C": [100, 200, 300, 400], "log10_rate_constant_cm3_per_molecule_and_s": {"ωB97M-V": [-12.4, -12.5, -12.6, -12.6], "PW6B95-D3(BJ)": [-11.5, -11.9, -12.0, -12.2], "PBE0-D3(BJ)": [-11.3, -11.7, -11.9, -12.0], "r²SCAN-D4": [-11.5, -11.8, -12.0, -12.1], "CCSD(T)": [-12.9, -13.0, -12.9, -12.9], "range": [1.6, 1.3, 1.0, 0.9]}, "ωB97M-V_log10_chance_per_collision": [-3.0, -3.2, -3.3, -3.4], "ωB97M-V_limited_at_300_°C_by": "a saddle", "ωB97M-V_tunnelling_factor_at_the_highest_saddle": [1.0, 1.0, 1.0, 1.0]}, "doubts": ["Some of these results are doubtful; see the notes after them."], "notes_on_the_results": {"doubts": ["In DFT the singlet path stops at an intermediate, and the rest of the way wasn't followed, so a higher saddle may have been missed.", "Its highest saddle lies below the free reactants in electronic energy, where transition-state theory overstates the rate. No barrier was sought on the way into the complex before it."]}, "run_times": ["search over shapes, conformers and spins, with the learned potential OrbMol-v2, 4 runs (4 to 5 atoms): 13 to 14 s each on 4 vCPUs (AMD EPYC, Intel Xeon).", "ωB97X-D3(BJ) relaxations and vibrations, and single points in four functionals, in PySCF, 2 runs (5 atoms): 82 to 176 s each on 8 vCPUs (AMD EPYC).", "ωB97X-D3(BJ) relaxations and vibrations, and single points in four functionals, in PySCF, 2 runs (4 atoms): 15 to 25 s each on 4 vCPUs (AMD EPYC).", "search for a reaction's path, with the learned potential OrbMol-v2, 2 runs (9 atoms): 221 to 655 s each on 16 vCPUs (AMD EPYC).", "ωB97X-D3(BJ) saddle search and vibrations, and single points in four functionals, in PySCF (9 atoms): 1,316 s on 8 vCPUs (AMD EPYC).", "ωB97X-D3(BJ) relaxation of a complex, its vibrations, and single points in four functionals, in PySCF (9 atoms): 598 s on 8 vCPUs (AMD EPYC).", "CCSD(T) in a triple-zeta basis, and MP2 in that and a quadruple-zeta one, in PySCF (9 atoms): 893 s on 16 vCPUs (AMD EPYC).", "CCSD(T) in a triple-zeta basis, and MP2 in that and a quadruple-zeta one, in PySCF, 2 runs (5 atoms): 159 to 247 s each on 8 vCPUs (AMD EPYC).", "CCSD(T) in a triple-zeta basis, and MP2 in that and a quadruple-zeta one, in PySCF, 2 runs (4 atoms): 7 to 17 s each on 4 vCPUs (AMD EPYC)."]}